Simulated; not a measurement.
{"reaction": "InCl3 + AlH3 → InHCl2 + AlH2Cl", "what": "Exchange of ligands in the gas: Cl on In changes places with H on the Al of AlH3.", "about": "One reaction of two uncharged molecules in the gas. The first is a precursor for atomic layer or chemical vapour deposition, a fragment of one or the product of its earlier exchanges, and the other a co-reactant, etchant, by-product or radical that it may meet. Such reactions run where doses overlap, and are only analogues of those on a surface. The reaction was listed by rule, so the same pair may react faster in another way, and its molecules may never have been made. Each is taken as a monomer, though some, such as BH3 and many of Al's, dimerise. Formulas show which atoms are joined, and no multiple bonds.", "method": {"program": "PySCF 2.15.1, in Gaussian basis sets with density fitting. Elements beyond Kr have scalar-relativistic core potentials, and lighter ones no relativity.", "search": "The learned potential OrbMol-v2 searched each molecule's shapes, conformers and spins. It sought the path from random guesses with the bonds half made, and by drawing the free molecules together, and followed each saddle down on both sides. Isomers of one complex are taken to interconvert freely.", "structures": "The lowest few forms of each molecule and the lowest path's saddles were relaxed in ωB97X-D3(BJ), in def2-TZVP with def2-SVP on C and H. So were that path's intermediates, and the reactants' complex and the deepest one where the potential binds them by over 34 kJ/mol, in one whole spin. That functional also gave the harmonic vibrations (by finite differences), the dipoles, the Mayer bond orders and the Hirshfeld charges, whose free atoms are spherical, spin-restricted Hartree–Fock ones.", "energies": "Single points on those structures in def2-TZVPD, with no counterpoise correction. ωB97M-V is the main method, and each molecule has the spin that is lowest in it. Open shells are unrestricted, and so is a singlet saddle, pair's complex or molecule with a partly filled d shell, where ωB97X-D3(BJ) finds that lower. Those states were tested for stability only in that functional, from which the others start. The d⁰ molecules of Cr, Ru and Os were tested too, unless a doubt says otherwise, but are taken as open shells only where all four functionals prefer that by 8 kJ/mol or more, since exact exchange favours it. Other singlet molecules are restricted and untested. r²SCAN has no exact exchange, and usually puts barriers too low. Spin–orbit coupling is left out, but for the levels of free O, OH and halogen atoms, which are from separate first-order PBE0 runs in our DFT code.", "CCSD(T)": "On restricted Hartree–Fock orbitals with a frozen core, in def2-TZVPP, plus MP2's change on going to def2-QZVPP. It isn't extrapolated to a complete basis. Transition metals' outer s and p shells, and the d shells of Ga to Br and In to I, are correlated in these valence bases with no counterpoise correction, which overbinds their saddles and complexes (by up to 26 kJ/mol, or 39%, in a few tests in MP2).", "thermal_terms": "Ideal gases at 1 bar, of rigid rotors with unscaled harmonic vibrations, each in one conformer. The entropy of modes under about 100 cm⁻¹ is damped by Grimme's formula. All the methods share these terms.", "rates": "Transition-state theory from the free reactants over each saddle, with Eckart's tunnelling. That is in series with their meeting, as hard spheres 5 Å across, and with the products' parting, by detailed balance with such a meeting (or for a single product, with its falling apart at kT/h). They're forward rates, in the limit of high pressure, with any complex in a steady state. An error of 10 kJ/mol changes one eightfold at 300 °C. The shared entropies' error can be tenfold too, and isn't in the spread."}, "known_errors": ["Against measurements on small molecules, ωB97M-V missed three of our five marks. Its reaction enthalpies are off by 7 kJ/mol on average (8%) in 27 cases with no transition metal, which passed, and by 20 (24%) in 14 with one, which missed. Its 16 rates of abstraction are off threefold on average, which passed. Its 12 other rates are off twentyfold, and their changes between like cases by 106%, which missed. The worst are its only two of transition metals: Ti(NMe2)4 with NH3 is ten million times too slow, for no known reason, and Fe(CO)4 with H2, which changes spin, 20,000 times too fast. Its 20 activation energies are off by 7 kJ/mol (42%), which missed. In that order CCSD(T), which lacks that Ti case, is off by 6%, 16%, elevenfold, eightfold and 21%. Four more cases have no calculated rate. Nearly all the rates are of silanes and germanes, and none is of Mo, W, Ru, Rh or Ir, nor of an exchange between centres, a silylation, an addition to an oxo or a transfer of O.", "In 47 random cases with a rate, most of them small, a separate search from other random starts gave one over ten times higher in 1 (2%), by 300,000 times, and over ten times lower in 2.", "DFT refines only the potential's lowest saddle for a stage, unless that fails. "], "molecules": {"InCl3": {"spin": "singlet", "reacting_bonds": ["In–Cl 2.28 Å, order 1.06"], "charges_e": ["In +0.67"], "dipole_D": 0.01, "symmetry_number": 6}, "AlH3": {"spin": "singlet", "reacting_bonds": ["Al–H 1.59 Å, order 0.95"], "charges_e": ["Al +0.49"], "dipole_D": 0.0, "symmetry_number": 6}, "InHCl2": {"spin": "singlet", "reacting_bonds": ["In–H 1.69 Å, order 0.95"], "charges_e": ["In +0.62"], "dipole_D": 2.61, "symmetry_number": 2}, "AlH2Cl": {"spin": "singlet", "reacting_bonds": ["Al–Cl 2.10 Å, order 1.18"], "charges_e": ["Al +0.52"], "dipole_D": 1.3, "symmetry_number": 2}}, "reaction_enthalpy_at_298_K_kJ_mol": {"ωB97M-V": -77.1, "PW6B95-D3(BJ)": -74.6, "PBE0-D3(BJ)": -75.6, "r²SCAN-D4": -78.8, "CCSD(T)": -72.6, "range": "6.2 kJ/mol, 8% of their mean size", "signs": "agree"}, "of_which_zero_point_kJ_mol": 2.7, "reaction_entropy_at_298_K_J_mol_K": 21.7, "ωB97M-V_reaction_free_energy_at_1_bar_kJ_mol": {"100 °C": -85.6, "200 °C": -88.3, "300 °C": -91.1, "400 °C": -94.1}, "paths": [{"whole_spin": "singlet", "tries": 64, "path": "The lowest found. A lower one may exist.", "stages": [{"no_barrier": "On the potential the free reactants can fall together into an intermediate with both the old and the new bonds with no barrier. ωB97X-D3(BJ) single points at 25 places on that approach, from +0 to -168 kJ/mol over those molecules in their lowest spins, show none over 4 kJ/mol, though one between two of them wouldn't show, and that functional and basis tend to bind more than ωB97M-V does."}, {"no_barrier": "On the potential the free products can fall together into an intermediate with both the old and the new bonds with no barrier. ωB97X-D3(BJ) single points at 18 places on that approach, from +0 to -100 kJ/mol over those molecules in their lowest spins, show none over 4 kJ/mol, though one between two of them wouldn't show, and that functional and basis tend to bind more than ωB97M-V does."}], "lowest_complexes_found": [{"what": "the products' complex", "enthalpy_over_the_free_reactants_at_298_K_kJ_mol": {"ωB97M-V": -204.4, "PW6B95-D3(BJ)": -205.3, "PBE0-D3(BJ)": -209.3, "r²SCAN-D4": -215.4, "range": "11.0 kJ/mol, 5% of their mean size", "signs": "agree"}, "entropy_at_298_K_J_mol_K": -134.3, "parting": ["In–Cl 4.14 Å, order 0.00", "Al–H 4.06 Å, order 0.00"], "forming": ["In–H 1.69 Å, order 0.96", "Al–Cl 2.10 Å, order 1.18"], "other_bonds_between_the_two": ["In–Al 2.95 Å, order 0.20", "In–H 1.87 Å, order 0.45", "Cl–Al 2.24 Å, order 0.78"], "charge_on_the_first_reactants_atoms_e": -0.05}, {"what": "an intermediate with both the old and the new bonds", "enthalpy_over_the_free_reactants_at_298_K_kJ_mol": {"ωB97M-V": -135.8, "PW6B95-D3(BJ)": -138.0, "PBE0-D3(BJ)": -141.5, "r²SCAN-D4": -144.4, "range": "8.6 kJ/mol, 6% of their mean size", "signs": "agree"}, "entropy_at_298_K_J_mol_K": -138.2, "parting": ["In–Cl 2.52 Å, order 0.45", "Al–H 1.79 Å, order 0.43"], "forming": ["In–H 1.83 Å, order 0.50", "Al–Cl 2.27 Å, order 0.73"], "other_bonds_between_the_two": ["In–Al 2.94 Å, order 0.19"], "charge_on_the_first_reactants_atoms_e": 0.0}]}], "rates": {"no_saddle": "The methods enter only by the reaction's free energy, so their agreement says nothing of the rate's error.", "°C": [100, 200, 300, 400], "log10_rate_constant_cm3_per_molecule_and_s": {"hard spheres": [-9.4, -9.3, -9.3, -9.2]}, "ωB97M-V_log10_chance_per_collision": [0.0, 0.0, 0.0, 0.0], "ωB97M-V_limited_at_300_°C_by": "the reactants' meeting, so this is only a ceiling, and the need to line up can make the real rate far lower"}, "doubts": ["Some of these results are doubtful; see the notes after them."], "notes_on_the_results": {"doubts": ["At 100 °C and 1 bar a complex's free energy in ωB97M-V is 68 kJ/mol under both the free reactants' and the products'. So once collisions have cooled it the pair can be held there, and the products may come far more slowly than this rate, which counts only free reactants."]}, "run_times": ["search over shapes, conformers and spins, with the learned potential OrbMol-v2, 4 runs (4 atoms): 13 to 15 s each on 4 vCPUs (AMD EPYC, Intel Xeon).", "ωB97X-D3(BJ) relaxations and vibrations, and single points in four functionals, in PySCF (4 atoms): 74 s on 8 vCPUs (AMD EPYC).", "ωB97X-D3(BJ) relaxations and vibrations, and single points in four functionals, in PySCF, 3 runs (4 atoms): 15 to 68 s each on 4 vCPUs (AMD EPYC).", "search for a reaction's path, with the learned potential OrbMol-v2 (8 atoms): 68 s on 16 vCPUs (Intel Xeon).", "ωB97X-D3(BJ) single points along a path, in PySCF, 2 runs (8 atoms): 240 to 288 s each on 8 vCPUs (AMD EPYC).", "ωB97X-D3(BJ) relaxation of a complex, its vibrations, and single points in four functionals, in PySCF, 2 runs (8 atoms): 258 to 351 s each on 8 vCPUs (AMD EPYC).", "CCSD(T) in a triple-zeta basis, and MP2 in that and a quadruple-zeta one, in PySCF (4 atoms): 120 s on 8 vCPUs (AMD EPYC).", "CCSD(T) in a triple-zeta basis, and MP2 in that and a quadruple-zeta one, in PySCF, 3 runs (4 atoms): 7 to 58 s each on 4 vCPUs (AMD EPYC)."]}